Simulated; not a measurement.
{"formula": "Tl2CaOsO6", "space_group": "C2/m", "property": "Bader charges", "method": {"name": "r²SCAN, with Bader's analysis of the density", "program": "our DFT code", "known_error": "In our tests on over 100 crystals, our DFT code's and VASP's mean charges of an element differed by 0.01 e in the median, and by about 0.3 e at most, in perchlorates, where our DFT code's match a calculation with all the electrons."}, "notes": ["A Bader charge is not an oxidation state: in a salt it's usually smaller, and in an alloy it also counts how the atoms share the space.", "Our own script averages the atoms' charges, and gives any maximum of the density on a bond between two like atoms of a non-metal or metalloid to those atoms.", "The values leave out spin–orbit coupling."], "caution": "The crystal's structure or ground state is in some doubt; see the notes after the results.", "structure": {"cell": {"a": 10.207, "b": 5.888, "c": 5.919, "beta": 125.35}, "sites": [["Tl", "4i", 0.25, 0, 0.7488], ["Ca", "2a", 0, 0, 0], ["Os", "2d", 0, 0.5, 0.5], ["O", "4i", 0.2784, 0, 0.2471], ["O", "8j", 0.0161, 0.2772, 0.2955]], "relaxed_in": "r²SCAN", "starting_structure": "a guess, made by putting other elements into another crystal's structure, and relaxing or resizing it with learned potentials"}, "values": {"mean_charges_e": {"Tl": 0.89, "Ca": 1.63, "Os": 2.92, "O": -1.05}, "mean_basin_volumes_Å3": {"Tl": 23.5, "Ca": 11.3, "Os": 8.8, "O": 13.0}}, "ground_state": {"method": "r²SCAN", "program": "our DFT code", "energy_above_hull_meV_per_atom": 0, "magnetic_order": "none"}, "notes_on_the_results": {"notes": ["The remaining notes are on the crystal's structure and ground state.", "In r²SCAN, a gap as narrow as this crystal's is often half the real one, or less."]}, "run_times": {"this_property": ["Our DFT code, r²SCAN single point with Bader charges (10 atoms, 576 k-points): 16 s on 16 vCPUs (Intel Xeon)."]}}